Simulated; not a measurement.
{"property": "local vibrational modes of a defect", "host": "Hf₀.₅Zr₀.₅O₂ in hafnia's polar orthorhombic form, with Hf and Zr in alternate (001) planes", "formula": "HfZrO4", "defect": "Ga on a site of Hf paired with Si on a site of Hf", "symbol": "Ga_Hf–Si_Hf", "charge": "-1", "space_group_of_the_host": "Pc", "series": ["Local modes of Si on a site of Hf paired with another defect, in Hf₀.₅Zr₀.₅O₂ in hafnia's polar orthorhombic form, with Hf and Zr in alternate (001) planes", "Local modes of Ga_Hf–Si_Hf in Hf₀.₅Zr₀.₅O₂ in hafnia's polar orthorhombic form, with Hf and Zr in alternate (001) planes, by charge", "Local modes of Ga_Hf–Si_Hf(-1) across hosts"], "method": "Every value is calculated by DFT, and not measured, in the plane-wave PAW program VASP 6.6.1, and is in the meta-GGA r²SCAN unless it's under another method's name. The cell has 96 sites, on the lattice of r²SCAN in our DFT code, with one mean-value k-point, a cutoff of 500 eV and the PAW files Ga_d_GW, Hf_sv_GW, O_GW_new, Si and Zr_sv_GW. Its charge has a uniform background, and its forces no correction for that. Each run began with a rough one in PBEsol, from neutral atoms, whose mismatch in charge can set off a BRMIX warning there. The form and spin that it starts from were the lowest at this charge in HSE06, in a search of many sites, shapes and spins in our DFT code, on an earlier build, in which this charge is stable for some Fermi levels. That leaves out states whose carrier spreads into the host's bands. Such a search misses a lower form in about 4% of cases. r²SCAN relaxed that start, and moved the light atom (Si#1) by ±0.02 Å along three axes. The other force constants began as the perfect supercell's in r²SCAN, with guessed springs for new bonds. Those that a local mode needs were then calculated, by further moves along it, until at least 95% of it lay along calculated moves. That analysis is by our own code. To compare methods, the screened hybrid HSE06 and the GGAs PBEsol and RPBE were each set to relax the defect in that cell, and to move it there along the highest of those modes, up to three (only the highest of a degenerate set), allowing for a small change in their shape. All keep that one lattice. Each method's own would change its values. There is no dispersion term, spin–orbit coupling, temperature or zero-point expansion of the lattice.", "lab_check": "For modes of heavier atoms, r²SCAN passed a check against 45 measured lines in semiconductors, with none in an oxide. It found no mode for one. Its harmonic values of the rest were 2.0% off on average and 9% at worst, and its changes between defects in one host were 8% off, with the right sign in 269 of the 270 that were over 3%. HSE06 was about 2% off, and PBEsol and RPBE 3 to 4% too low. Over both H and heavier atoms, 45 isotope shifts were 4.6% off. Most of the measured lines were read in abstracts, reviews and tables, and no mode in a gap of the host's bands was among them.", "known_error": "In 95 defects in oxides, nitrides and other crystals with wide gaps, a cell of about twice this size changed local modes by 0.5% on average and 2.6% at most, but for one that relaxed otherwise. A 2×2×2 k-mesh changed those of about 120 defects by 0.2% on average and 3% at most. Harder PAW files at 950 eV changed 115 defects' modes by 0.5% on average and 7% at most. Moving every atom changed three defects' by at most 0.2%. A mode near a band's edge can count as local in one cell and not in another, and one can be missed if it's weakly localised, above all in a gap, or if it lies mostly on a displaced neighbour. Under 1,000 cm⁻¹ HSE06's values, which come from its forces, are now and then rough. ", "definitions": "A local mode here lies outside the perfect crystal's phonon bands (over 1% above their top, or in a gap and 2.5% clear of them), and has at least 30% of its kinetic energy on the light atoms and their neighbours. The defect's other atoms may have modes of their own, which are given apart, and only where they were calculated and lie over 2% above the bands. The point group is that of the atoms within about 3 Å of the defect, to 0.05 Å. Modes that it makes degenerate are given as one, at their mean, since the cell's shape and its k-points can split them, and can lower the point group too. Wavenumbers are harmonic unless they're called anharmonic, and are for each element's commonest isotope. Whether a mode shows in infrared absorption or Raman scattering isn't calculated. A light atom's force constants and own wavenumbers are with every other atom held, along its three principal axes, and aren't lines of a spectrum. Its quartiles are those of the wavenumbers among which its kinetic energy along that axis is shared once all atoms move. Inside the host's bands these are rough, since they rest mostly on the perfect crystal's force constants, and are no sharp lines. A small v is a vacancy.", "structure_in_r²SCAN": {"shape": "One Si lies 0.81 Å from a 7-fold site of Hf, with 4 O at 1.64 to 1.68 Å. One Ga lies on a 7-fold site of Hf, with 6 O at 1.94 to 2.06 Å. Those two atoms are 3.19 Å apart.", "point_group": "C1", "atoms_Å": {"Si#1": "0.000 0.000 0.000", "O#2": "-1.244 -0.917 -0.539", "O#3": "1.356 -0.741 -0.602", "O#4": "0.121 -0.266 1.638", "O#5": "0.261 1.405 -0.885", "Ga#6": "2.420 -2.043 0.358"}, "largest_force_left_eV/Å": 0.007}, "electrons_in_r²SCAN": {"net_spin_μB": 0, "least_gap_within_one_spin_at_the_k_point_eV": 4.6, "energies_of_other_net_spins_above_it_unrelaxed_eV": {"2 μB": 4.64}}, "top_of_the_host's_phonon_bands_in_r²SCAN": "784 cm⁻¹, from the force constants of a perfect cell of 144 sites. Those lack the long-range field of the longest longitudinal optical waves, which may lie higher, or in a gap. Without that field a gap among the optical bands can also close, and a mode in it then isn't listed.", "local_modes": [{"r²SCAN_wavenumber_cm⁻¹": 906, "degeneracy": 1, "lies": "16% above the host's phonon bands", "motion": "It mainly stretches O#2–Si#1.", "shares_of_its_kinetic_energy": {"O#2": 0.5, "Si#1": 0.35, "O#3": 0.06}, "moves_for_a_longest_of_1": {"Si#1": "0.56 0.30 0.04", "O#2": "-0.79 -0.54 -0.30", "O#3": "-0.28 0.18 0.06", "O#4": "-0.02 -0.03 0.05", "O#5": "-0.02 -0.18 0.08"}, "changes_of_bonds_with_those_moves": {"Si#1–O#2": 1.6, "Si#1–O#3": -0.64, "Si#1–O#5": -0.51}, "isotopes_in_r²SCAN": [{"change": "³⁰Si in place of ²⁸Si at Si#1", "wavenumber_cm⁻¹": 896, "shift_cm⁻¹": -10.5}, {"change": "¹⁸O in place of ¹⁶O at O#2", "wavenumber_cm⁻¹": 891, "shift_cm⁻¹": -15.6}], "by_method_cm⁻¹": {"r²SCAN": 906, "HSE06": 916, "PBEsol": 876, "RPBE": 880}, "methods'_range_as_%_of_their_mean": 4.5}, {"r²SCAN_wavenumber_cm⁻¹": 881, "degeneracy": 1, "lies": "12% above the host's phonon bands", "motion": "It mainly stretches O#3–Si#1.", "shares_of_its_kinetic_energy": {"O#3": 0.6, "Si#1": 0.18, "O#2": 0.12, "O#5": 0.06}, "moves_for_a_longest_of_1": {"Si#1": "-0.19 0.19 0.31", "O#2": "-0.35 -0.25 -0.14", "O#3": "0.82 -0.54 -0.19", "O#4": "0.00 -0.01 -0.05", "O#5": "-0.02 0.27 -0.16"}, "changes_of_bonds_with_those_moves": {"Si#1–O#2": 0.52, "Si#1–O#3": 1.33, "Si#1–O#4": -0.32, "Si#1–O#5": 0.34}, "isotopes_in_r²SCAN": [{"change": "³⁰Si in place of ²⁸Si at Si#1", "wavenumber_cm⁻¹": 876, "shift_cm⁻¹": -4.9}, {"change": "¹⁸O in place of ¹⁶O at O#3", "wavenumber_cm⁻¹": 854, "shift_cm⁻¹": -26.7}], "by_method_cm⁻¹": {"r²SCAN": 881, "HSE06": 890, "PBEsol": 852, "RPBE": 853}, "methods'_range_as_%_of_their_mean": 4.5}, {"r²SCAN_wavenumber_cm⁻¹": 837, "degeneracy": 1, "lies": "7% above the host's phonon bands", "shares_of_its_kinetic_energy": {"Si#1": 0.38, "O#4": 0.35, "O#5": 0.08, "O#3": 0.06}, "moves_for_a_longest_of_1": {"Si#1": "-0.16 0.37 -0.68", "O#2": "0.02 -0.01 0.05", "O#3": "0.35 -0.23 -0.03", "O#4": "0.06 -0.18 0.98", "O#5": "0.00 -0.38 0.27"}, "changes_of_bonds_with_those_moves": {"Si#1–O#2": -0.17, "Si#1–O#3": 0.45, "Si#1–O#4": 1.74, "Si#1–O#5": -1.1}, "isotopes_in_r²SCAN": [{"change": "³⁰Si in place of ²⁸Si at Si#1", "wavenumber_cm⁻¹": 826, "shift_cm⁻¹": -10.6}, {"change": "¹⁸O in place of ¹⁶O at O#4", "wavenumber_cm⁻¹": 823, "shift_cm⁻¹": -14.0}], "by_method_cm⁻¹": {"r²SCAN": 837, "HSE06": 850, "PBEsol": 809, "RPBE": 804}, "methods'_range_as_%_of_their_mean": 5.6}], "light_atoms_in_r²SCAN": [{"atom": "Si#1", "neighbours_Å": {"O#2": 1.637, "O#3": 1.658, "O#4": 1.664, "O#5": 1.681}, "principal_axes": [{"axis": "0.69 0.53 -0.48", "force_constant_eV/Å²": 43.4, "own_wavenumber_cm⁻¹": 649, "quartiles_cm⁻¹": [360, 590, 880]}, {"axis": "-0.53 -0.07 -0.84", "force_constant_eV/Å²": 40.1, "own_wavenumber_cm⁻¹": 624, "quartiles_cm⁻¹": [330, 550, 840]}, {"axis": "0.48 -0.84 -0.23", "force_constant_eV/Å²": 30.3, "own_wavenumber_cm⁻¹": 542, "quartiles_cm⁻¹": [230, 410, 750]}]}], "bonds_by_method_Å": {"mean from Si#1 to O#2, O#3, O#4 and O#5": {"r²SCAN": 1.66, "HSE06": 1.656, "PBEsol": 1.673, "RPBE": 1.676}}, "host_crystal": {"primitive_cell_Å": ["0.0000 5.0511 0.0000", "-0.0077 0.0000 5.0781", "5.2654 0.0000 -0.0080"], "supercell_matrices": {"96 sites": [[0, 0, 2], [1, 2, 0], [-2, 0, 1]]}}, "run_times": ["r²SCAN relaxation, force constants and local modes, in VASP, in the small cell (96 atoms): 9,070 s on 16 vCPUs (AMD EPYC).", "HSE06 relaxation and displacements, in VASP, in the small cell (96 atoms): 9,851 s on 32 vCPUs (AMD EPYC).", "PBEsol relaxation and displacements, in VASP, in the small cell (96 atoms): 1,281 s on 16 vCPUs (AMD EPYC).", "RPBE relaxation and displacements, in VASP, in the small cell (96 atoms): 1,524 s on 16 vCPUs (AMD EPYC).", "r²SCAN single point at another spin, in VASP, in the small cell (96 atoms): 448 s on 16 vCPUs (Intel Xeon)."]}